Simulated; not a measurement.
{"formula": "FrTe3Se", "space_group": "P-1", "property": "orbital make-up of the electronic states", "method": {"name": "r²SCAN+rVV10, with Löwdin's projections of the states", "program": "our DFT code", "known_error": "In our tests on 61 crystals, our DFT code and VASP agreed within 0.05 eV on a centre and 1 point on a share nine times in ten, but another choice of orbitals often changes a share by 10 to 60% of itself, and typically moves a centre by 0.1 eV, or by 0.3 for an early metal's d and 0.7 for a metal's p."}, "notes": ["Our DFT code projects the states on free atoms' orbitals, made orthogonal by Löwdin's method, and our own script averages over energy, so counts and shares are approximate.", "A shell's centre is the mean energy of the middle 80% of its filled states, over all its element's atoms, and its marks are the means around their 10% and 90% points. Its count includes its share of the bonds, so a formally empty shell has one too.", "Energies are from the valence-band top, and states are counted down to −17 eV. A shell may have gaps between its marks, so its centre is a mean and needn't be a level. Weight in a distant band can pull a mark far out, and the centre too.", "The shares of the highest filled and the lowest empty state are means over any states that are degenerate with them. Those within 0.3 eV can differ, since a flatter band nearby can outweigh that state.", "The rest of the states lies in shells that aren't named, such as most elements' outer s, or in no orbital, as between the atoms. Most metals' empty p shells aren't projected on, so their neighbours' counts and shares take in part of that weight.", "These states are calculated without spin–orbit coupling, which would split Se 4p and Te 5p.", "The remaining notes are on the crystal's structure and ground state.", "Nearly all the compounds of Fr from which the hull is built are copies of like elements' compounds, so a missing competing phase is likelier than usual.", "Without spin–orbit coupling, a narrow gap in r²SCAN+rVV10 of a compound of Sb, Te, Hg or Tl can be too wide as well as too narrow."], "structure": {"cell": {"a": 6.78, "b": 7.873, "c": 8.254, "alpha": 86.77, "beta": 74.8, "gamma": 71.62}, "sites": [["Fr", "2i", 0.185, 0.2447, 0.2959], ["Te", "2i", 0.2242, 0.1002, 0.7975], ["Te", "2i", 0.2908, 0.5935, 0.9677], ["Te", "2i", 0.3959, 0.3713, 0.6667], ["Se", "2i", 0.1438, 0.7911, 0.2797]], "relaxed_in": "r²SCAN+rVV10", "starting_structure": "a guess, made by putting other elements into another crystal's structure, with its cell estimated from like compounds, by learned potentials and a fit to DFT's volumes"}, "values": {"filled_shells": {"Te 5s": {"electrons_per_atom": 1.9, "centre_eV": -10.9, "lower_mark_eV": -13.2, "upper_mark_eV": -7.0}, "Te 5p": {"electrons_per_atom": 4.1, "centre_eV": -2.52, "lower_mark_eV": -5.9, "upper_mark_eV": -0.5}, "Se 4p": {"electrons_per_atom": 4.5, "centre_eV": -2.39, "lower_mark_eV": -5.5, "upper_mark_eV": -0.5}}, "shares_within_0.3_eV_of_the_valence_band_top_percent": {"Te 5p": 68, "Se 4p": 28, "Te 5s": 1, "the rest": 4}, "shares_within_0.3_eV_of_the_conduction_band_bottom_percent": {"Te 5p": 81, "Te 5s": 7, "Se 4p": 4, "the rest": 8}, "shares_of_the_highest_filled_state_percent": {"Te 5p": 73, "Se 4p": 23, "Te 5s": 1, "the rest": 3}, "shares_of_the_lowest_empty_state_percent": {"Te 5p": 82, "Te 5s": 8, "Se 4p": 4, "the rest": 6}}, "ground_state": {"method": "r²SCAN+rVV10", "program": "our DFT code", "energy_above_hull_meV_per_atom": 37, "magnetic_order": "none"}, "run_times": {"this_property": ["Our DFT code, r²SCAN+rVV10 single point with density of states (10 atoms, 80 k-points, 504-point k-mesh for the density of states): 1.8 min on 16 vCPUs (Intel Xeon)."]}}